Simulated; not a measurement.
{"material": "I4/mcm Ba₃SiO₅(001) on P2₁ HfZrO₄(001) [ferroelectric hafnia (100)]", "family": "junctions of semiconductors and insulators", "design": {"substrate": "HfZrO4 P2_1", "film": "Ba3SiO5", "fit": 1}, "method": "One abrupt interface between two stoichiometric slabs in vacuum, at 0 K, with the film strained to the substrate. Indices are on the axes of each space group's standard setting. Each crystal was relaxed beforehand in r²SCAN+rVV10 in VASP. The learned potential PET-MAD ranked its faces and endings, and with D3 chose the arrangement, and but for magnetic metals and some other magnets set the film's thinning and inner displacements and each slab's far face, which DFT holds as they are. r²SCAN+rVV10 in our DFT code (PAW, 480 eV, dipole correction) relaxed up to 6 Å on each side of the interface, and the same atoms of each slab alone, for up to three pairs of endings. The values are those of the pair with the highest work of separation less the cost of its two cuts, which is the potential's less what the bare slabs gain in DFT. Band edges are those of the unstrained bulk crystals in HSE06, plus any spin–orbit shift from r²SCAN in VASP, lined up by the atoms' potentials in each slab's middle, and followed to the interface along any field there.", "check_against_measurements": {"summary": "The valence offsets were compared with published measurements on 103 pairs, whatever face was measured, and the conduction offsets on 40, many of them derived from measured gaps. They were 0.91 and 0.93 eV off (root mean square). Half of the valence offsets were within 0.38 eV, but 19 missed by over 1 eV, and the worst by 3.9 eV. Sorted afterwards, those with a face that is said to be made neutral by a partly filled plane, or with a warning of a field, did no better than predicting no change, and those with a gap of over 6 eV were about 1.2 eV off. The work and the dipole are unchecked. About a fifth of the library was added after this comparison: most of its magnets, ordered alloys and semimetals, every crystal of over 24 atoms, and those with Pr, Nd or a noble gas.", "properties": {"valence offset": {"bar": "missed, with a mean error in a change of 0.92 eV, against a bar of 0.35 and 1.76 for predicting no change", "least_change_taken_as_resolved": "0.95 eV"}, "conduction offset": {"bar": "missed, with a mean error in a change of 0.70 eV, against a bar of 0.35 and 1.42 for predicting no change", "least_change_taken_as_resolved": "0.95 eV"}}}, "known_limit": "Our DFT code often warns that a k-mesh, which is shifted off Γ, lacks the crystal's symmetry. For 107 bulk crystals with that warning, the HSE06 gaps were within 0.1 eV of VASP's. Its effect on the slabs is untested.", "warnings": ["Under this face, HfZrO₄'s ordered cell has planes with unlike shares of Hf and Zr, where a random alloy's are alike. So its bare levels and the values belong to this ordering and ending, and needn't be the alloy's.", "HfZrO₄ is a small ordered cell, which stands for a crystal whose mixed atoms are usually disordered. Its gap and band edges may differ from a random one's by a few tenths of an eV.", "Nothing tests how far the two crystals would react in time, or whether this interface could be grown. Other faces, endings or oxygen contents can give very different values."], "caution": "Some of these results are doubtful; see the notes after them.", "substrate": {"formula": "HfZrO4", "space_group": "P2_1", "lattice_lengths_A": [5.039, 5.06, 5.247], "face": "(001)", "cells_in_the_ending": 1, "outer_planes_before_relaxing": "O, O at 0.5 Å, Hf at 1.0 Å, Hf at 1.4 Å (the cut goes through a plane of O₂, and leaves it partly filled, with O)", "on_the_relaxed_bare_face": "each element's outermost atom lies at a depth of 0.0 Å for O, 0.9 Å for Hf and 3.5 Å for Zr", "hse06_gap_eV": 5.72, "r2scan_rvv10_gap_without_spin_orbit_coupling_eV": 4.6, "spin_orbit_coupling_included": true, "bare_ionisation_energy_eV": 8.74, "bare_electron_affinity_eV": 3.02}, "film": {"formula": "Ba3SiO5", "space_group": "I4/mcm", "lattice_lengths_A": [7.252, 7.252, 11.241], "face": "(001)", "cells_in_the_ending": 1, "outer_planes_before_relaxing": "Ba₂O, O₄ at 1.8 Å, Ba₂Si₂ at 2.8 Å (the cut goes through a plane of Ba₄O₂, and leaves it partly filled, with Ba₂O)", "on_the_relaxed_bare_face": "each element's outermost atom lies at a depth of 0.0 Å for O, 0.1 Å for Ba and 2.7 Å for Si", "note": "The lattice lengths are the unstrained crystal's, and the bare levels the strained film's.", "hse06_gap_eV": 4.94, "r2scan_rvv10_gap_without_spin_orbit_coupling_eV": 3.93, "spin_orbit_coupling_included": true, "bare_ionisation_energy_eV": 3.03, "bare_electron_affinity_eV": -1.91}, "fit": "1 cell of Ba₃SiO₅(001) on 2 of HfZrO₄(001), with [100] along [110], in 51.0 Å² and 168 atoms; the film is strained by −1.3% and −1.7% in the plane and +1.6% along its normal", "values": {"valence_offset_eV": 1.96, "conduction_offset_eV": 1.18, "work_of_separation_J_per_m2": 1.69, "shortest_distance_across_A": 2.01, "interface_dipole_eV": -3.75, "alignment": "staggered (type II), with the lower conduction edge in HfZrO₄ and the higher valence edge in Ba₃SiO₅"}, "standard_errors": {"work_of_separation_J_per_m2": 0.02, "valence_offset_eV": 0.09, "conduction_offset_eV": 0.09, "interface_dipole_eV": 0.01}, "definitions": {"valence_offset_eV": "The film's valence edge less the substrate's.", "conduction_offset_eV": "The film's conduction edge less the substrate's.", "work_of_separation_J_per_m2": "The energy to part the interface into two relaxed slabs, with the film still strained.", "shortest_distance_across_A": "The shortest distance between an atom of the substrate and one of the film.", "interface_dipole_eV": "How far joining raises the film's levels against the substrate's, from where a common vacuum level puts them.", "standard_errors": "Rough allowances for tied endings, a field in a slab, charge in r²SCAN's bands or a semimetal's gap on the k-mesh. They aren't statistical, and leave out the method's own error."}, "search": ["the learned potential PET-MAD, with D3's dispersion, relaxed 32 placings of 2 pairs of endings, and has a work of separation of 1.69 J/m² for this one", "HfZrO₄ ends, before relaxing and in one cell of its face, in O, O at 0.5 Å, Hf at 1.0 Å, Hf at 1.4 Å (the cut goes through a plane of O₂, and leaves it partly filled, with O)", "Ba₃SiO₅ ends, before relaxing and in one cell of its face, in Ba₂O, O₄ at 1.8 Å, Ba₂Si₂ at 2.8 Å (the cut goes through a plane of Ba₄O₂, and leaves it partly filled, with Ba₂O)", "HfZrO₄'s indices are on its ordered cell's axes, and its (001) is the (100) face of its parent ferroelectric hafnia"], "other_endings": ["in the same DFT with HfZrO₄ ending in O, O at 0.5 Å, Zr at 1.1 Å, Zr at 1.4 Å (the cut goes through a plane of O₂, and leaves it partly filled, with O), which ranks 0.02 J/m² behind: valence offset +1.77 eV, conduction offset +0.99 eV, dipole −3.77 eV and work of separation 1.66 J/m², with a bare ionisation energy of 8.58 eV for HfZrO₄ and O–Zr nearest across (its joined cell's furthest atom, of O, moved 2.39 Å; less sure, for states deep in a bare slab's gap, a rearranged joined cell and the start of a reaction or of mixing)", "another pair of endings ties with the first, in this ranking or in the potential's alone, so its values could have come first"], "bonding": "shortest distance across 2.01 Å (O–Hf, the film's atom first); contacts within 1.17 times their covalent radii and 0.7 Å of both atoms' shortest: O–Hf 3.9 per nm² at 2.01–2.06 Å, Ba–O 9.8 per nm² at 2.58–2.91 Å", "structure": {"cell_A": [[5.039, 5.06, 0.0], [-5.039, 5.06, 0.0], [0.0, 0.0, 60.48]], "symbols": "O O Zr Zr O O O O Hf Hf O O O O Zr Zr O O O O Hf Hf O O O O Zr Zr O O O O Hf Hf O O O O Zr Zr O O O O Hf Hf O O O O Zr Zr O O O O Hf Hf O O O O Zr Zr O O O O Hf Hf O O O O Zr Zr O O O O Hf Hf O O O O Zr Zr O O O O Hf Hf O O Ba Ba O O O O O Ba Ba Si Si O O O O Ba Ba Ba Ba O O O O O O Ba Ba Si Si O O O O Ba Ba Ba Ba O O O O O O Ba Ba Si Si O O O O Ba Ba Ba Ba O O O O O O Ba Ba Si Si O O O O Ba Ba O", "substrate_atoms": 96, "positions_from_the_learned_potential_A": [[-0.03, 1.25, 7.65], [2.55, 3.94, 7.82], [-1.22, 7.59, 8.61], [1.22, 5.11, 8.76], [-2.75, 6.67, 9.46], [-0.08, 8.85, 9.73], [-0.12, 6.33, 10.25], [2.31, 4.19, 10.58], [1.2, 2.53, 11.18], [3.86, 5.08, 11.5], [-2.21, 6.81, 12.08], [0.19, 3.79, 12.49], [0.18, 1.27, 12.8], [2.89, 4.36, 13.29], [-1.18, 7.57, 13.82], [1.18, 5.04, 14.15], [-2.9, 6.89, 14.68], [-0.2, 8.84, 15.22], [-0.21, 6.31, 15.39], [2.17, 4.34, 15.92], [1.16, 2.52, 16.44], [3.87, 5.05, 16.78], [-2.18, 6.87, 17.3], [0.2, 3.78, 17.83], [0.19, 1.25, 17.99], [2.9, 4.36, 18.54], [-1.18, 7.57, 19.07], [1.18, 5.04, 19.4], [-2.9, 6.89, 19.93], [-0.2, 8.84, 20.47], [-0.21, 6.31, 20.64], [2.17, 4.34, 21.17], [1.16, 2.52, 21.69], [3.87, 5.05, 22.02], [-2.18, 6.87, 22.55], [0.18, 3.78, 23.05], [0.2, 1.25, 23.29], [2.87, 4.34, 23.81], [-1.18, 7.58, 24.31], [1.12, 5.02, 24.6], [-2.81, 6.84, 25.26], [-0.17, 8.85, 25.73], [-0.19, 6.31, 25.82], [2.09, 4.25, 26.45], [1.1, 2.62, 27.0], [3.68, 5.25, 27.03], [-2.67, 6.6, 28.1], [-0.15, 3.67, 28.23], [-0.03, 6.31, 7.65], [-2.49, 3.94, 7.82], [-1.22, 2.53, 8.61], [-3.82, 5.11, 8.76], [2.29, 6.67, 9.46], [-0.08, 3.79, 9.73], [-0.12, 1.27, 10.25], [-2.73, 4.19, 10.58], [1.2, 7.59, 11.18], [-1.18, 5.08, 11.5], [2.83, 6.81, 12.08], [0.19, 8.85, 12.49], [0.18, 6.33, 12.8], [-2.15, 4.36, 13.29], [-1.18, 2.51, 13.82], [-3.86, 5.04, 14.15], [2.14, 6.89, 14.68], [-0.2, 3.78, 15.22], [-0.21, 1.25, 15.39], [-2.87, 4.34, 15.92], [1.16, 7.58, 16.44], [-1.17, 5.05, 16.78], [2.86, 6.87, 17.3], [0.2, 8.84, 17.83], [0.19, 6.31, 17.99], [-2.14, 4.36, 18.54], [-1.18, 2.51, 19.07], [-3.86, 5.04, 19.4], [2.14, 6.89, 19.93], [-0.2, 3.78, 20.47], [-0.21, 1.25, 20.64], [-2.87, 4.34, 21.17], [1.16, 7.58, 21.69], [-1.17, 5.05, 22.02], [2.86, 6.87, 22.55], [0.19, 8.84, 23.08], [0.2, 6.32, 23.24], [-2.18, 4.32, 23.79], [-1.18, 2.52, 24.3], [-3.82, 5.06, 24.72], [2.26, 6.73, 25.31], [-0.22, 3.82, 25.61], [-0.14, 1.33, 25.93], [-2.85, 4.28, 26.57], [1.18, 7.56, 26.95], [-1.14, 5.23, 27.31], [2.74, 6.75, 27.96], [4.56, 4.64, 28.6], [0.87, 4.59, 52.75], [-3.11, 5.29, 52.75], [1.41, 2.41, 52.83], [2.55, 5.06, 51.02], [-1.02, 6.22, 51.11], [0.25, 9.87, 51.03], [-1.22, 3.64, 51.1], [1.4, 2.41, 50.0], [1.4, 7.47, 50.03], [-1.12, 4.94, 50.1], [3.92, 4.93, 50.13], [0.18, 4.87, 49.09], [-1.19, 8.7, 49.1], [-2.42, 5.0, 49.09], [-1.04, 1.17, 49.1], [-4.34, 4.94, 47.25], [2.11, 4.93, 47.25], [-1.12, 3.11, 47.25], [-1.12, 6.76, 47.25], [1.4, 7.47, 47.26], [1.4, 2.41, 47.25], [-2.42, 4.96, 45.39], [-1.09, 1.19, 45.39], [0.19, 4.91, 45.39], [-1.15, 8.69, 45.39], [1.4, 7.47, 44.4], [1.4, 2.41, 44.4], [3.92, 4.94, 44.4], [-1.12, 4.94, 44.4], [-4.85, 4.91, 43.4], [-1.14, 3.63, 43.41], [2.62, 4.96, 43.4], [-1.09, 6.25, 43.41], [0.7, 4.94, 41.54], [-2.93, 4.93, 41.54], [-1.12, 8.17, 41.54], [-1.12, 1.7, 41.54], [1.4, 2.41, 41.55], [1.4, 7.47, 41.54], [2.62, 4.96, 39.68], [-1.09, 6.25, 39.68], [-4.85, 4.91, 39.68], [-1.15, 3.63, 39.68], [1.4, 2.41, 38.69], [1.4, 7.47, 38.69], [-1.12, 4.94, 38.69], [3.92, 4.94, 38.69], [0.19, 4.91, 37.69], [-1.14, 8.69, 37.7], [-2.42, 4.96, 37.69], [-1.09, 1.18, 37.7], [-4.36, 4.94, 35.81], [2.12, 4.94, 35.83], [-1.12, 3.14, 35.82], [-1.11, 6.74, 35.79], [1.39, 7.47, 35.85], [1.41, 2.4, 35.79], [-2.38, 4.9, 34.04], [3.79, 6.24, 34.06], [0.22, 4.91, 33.99], [-1.06, 8.72, 33.95], [1.41, 7.47, 33.08], [1.42, 2.42, 33.11], [3.94, 5.0, 32.97], [-1.1, 4.9, 32.97], [-4.78, 5.2, 32.1], [-1.11, 3.52, 32.09], [2.69, 4.96, 31.92], [-1.11, 6.29, 32.11], [-1.35, 7.81, 30.07], [-1.02, 1.75, 30.2], [0.02, 6.64, 28.31]], "relaxed_positions_A": [[-0.03, 1.25, 7.65], [2.55, 3.94, 7.82], [-1.22, 7.59, 8.61], [1.22, 5.11, 8.76], [-2.75, 6.67, 9.46], [-0.08, 8.85, 9.73], [-0.12, 6.33, 10.25], [2.31, 4.19, 10.58], [1.2, 2.53, 11.18], [3.86, 5.08, 11.5], [-2.21, 6.81, 12.08], [0.19, 3.79, 12.49], [0.18, 1.27, 12.8], [2.89, 4.36, 13.29], [-1.18, 7.57, 13.82], [1.18, 5.04, 14.15], [-2.9, 6.89, 14.68], [-0.2, 8.84, 15.22], [-0.21, 6.31, 15.39], [2.17, 4.34, 15.92], [1.16, 2.52, 16.44], [3.87, 5.05, 16.78], [-2.18, 6.87, 17.3], [0.2, 3.78, 17.83], [0.19, 1.25, 17.99], [2.9, 4.36, 18.54], [-1.18, 7.57, 19.07], [1.18, 5.04, 19.4], [-2.9, 6.89, 19.93], [-0.2, 8.84, 20.47], [-0.21, 6.31, 20.64], [2.17, 4.34, 21.17], [1.16, 2.52, 21.69], [3.87, 5.05, 22.02], [-2.18, 6.87, 22.55], [0.19, 3.78, 23.04], [0.2, 1.25, 23.29], [2.88, 4.35, 23.8], [-1.17, 7.59, 24.31], [1.13, 5.03, 24.6], [-2.81, 6.86, 25.25], [-0.17, 8.86, 25.71], [-0.19, 6.31, 25.83], [2.1, 4.25, 26.44], [1.1, 2.63, 27.0], [3.68, 5.25, 27.04], [-2.68, 6.61, 28.1], [-0.15, 3.67, 28.22], [-0.03, 6.31, 7.65], [-2.49, 3.94, 7.82], [-1.22, 2.53, 8.61], [-3.82, 5.11, 8.76], [2.29, 6.67, 9.46], [-0.08, 3.79, 9.73], [-0.12, 1.27, 10.25], [-2.73, 4.19, 10.58], [1.2, 7.59, 11.18], [-1.18, 5.08, 11.5], [2.83, 6.81, 12.08], [0.19, 8.85, 12.49], [0.18, 6.33, 12.8], [-2.15, 4.36, 13.29], [-1.18, 2.51, 13.82], [-3.86, 5.04, 14.15], [2.14, 6.89, 14.68], [-0.2, 3.78, 15.22], [-0.21, 1.25, 15.39], [-2.87, 4.34, 15.92], [1.16, 7.58, 16.44], [-1.17, 5.05, 16.78], [2.86, 6.87, 17.3], [0.2, 8.84, 17.83], [0.19, 6.31, 17.99], [-2.14, 4.36, 18.54], [-1.18, 2.51, 19.07], [-3.86, 5.04, 19.4], [2.14, 6.89, 19.93], [-0.2, 3.78, 20.47], [-0.21, 1.25, 20.64], [-2.87, 4.34, 21.17], [1.16, 7.58, 21.69], [-1.17, 5.05, 22.02], [2.86, 6.87, 22.55], [0.2, 8.85, 23.06], [0.21, 6.32, 23.24], [-2.17, 4.34, 23.79], [-1.17, 2.52, 24.31], [-3.8, 5.07, 24.73], [2.25, 6.76, 25.3], [-0.21, 3.83, 25.6], [-0.13, 1.33, 25.93], [-2.84, 4.3, 26.56], [1.17, 7.57, 26.97], [-1.13, 5.24, 27.34], [2.74, 6.75, 27.95], [4.61, 4.59, 28.54], [0.87, 4.56, 52.73], [-3.11, 5.25, 52.73], [1.41, 2.38, 52.81], [2.55, 5.03, 50.99], [-1.02, 6.19, 51.08], [0.24, 9.84, 51.0], [-1.22, 3.61, 51.08], [1.4, 2.38, 49.98], [1.4, 7.44, 50.0], [-1.12, 4.9, 50.08], [3.92, 4.9, 50.11], [0.18, 4.84, 49.07], [-1.19, 8.67, 49.08], [-2.42, 4.97, 49.07], [-1.04, 1.14, 49.07], [-4.34, 4.91, 47.23], [2.11, 4.9, 47.23], [-1.12, 3.08, 47.23], [-1.12, 6.73, 47.23], [1.4, 7.44, 47.23], [1.4, 2.37, 47.23], [-2.42, 4.93, 45.37], [-1.09, 1.15, 45.36], [0.19, 4.88, 45.37], [-1.15, 8.66, 45.37], [1.4, 7.44, 44.37], [1.4, 2.38, 44.37], [3.92, 4.91, 44.37], [-1.12, 4.91, 44.38], [-4.85, 4.88, 43.38], [-1.14, 3.6, 43.38], [2.62, 4.93, 43.38], [-1.1, 6.21, 43.39], [0.7, 4.91, 41.52], [-2.93, 4.9, 41.52], [-1.12, 8.14, 41.52], [-1.12, 1.67, 41.52], [1.4, 2.38, 41.52], [1.4, 7.44, 41.52], [2.62, 4.93, 39.66], [-1.09, 6.21, 39.65], [-4.85, 4.88, 39.66], [-1.15, 3.6, 39.66], [1.4, 2.38, 38.66], [1.4, 7.44, 38.66], [-1.12, 4.91, 38.66], [3.92, 4.91, 38.67], [0.19, 4.88, 37.67], [-1.14, 8.66, 37.67], [-2.42, 4.93, 37.67], [-1.1, 1.15, 37.68], [-4.36, 4.9, 35.79], [2.12, 4.91, 35.81], [-1.12, 3.1, 35.8], [-1.11, 6.7, 35.78], [1.39, 7.44, 35.77], [1.41, 2.36, 35.73], [-2.38, 4.87, 34.0], [3.83, 6.2, 34.01], [0.21, 4.87, 33.96], [-1.1, 8.68, 33.92], [1.4, 7.45, 33.06], [1.42, 2.37, 33.12], [3.93, 4.95, 32.93], [-1.1, 4.88, 32.94], [-4.79, 5.08, 32.03], [-1.11, 3.5, 32.06], [2.69, 4.94, 31.87], [-1.11, 6.27, 32.09], [-1.34, 7.84, 30.13], [-0.98, 1.73, 30.23], [0.02, 6.64, 28.32]], "largest_force_eV_per_A": 0.048}, "notes_on_the_results": {"warnings": ["HfZrO₄'s bare levels, and so the dipole, are those of its partly filled plane, and may be far from a real surface's. So may the line-up, where the crystals hardly bond.", "Alone, the slab of Ba₃SiO₅ has states deep in its gap, as a face that isn't fully reconstructed does. Its bare levels, the dipole and the work may therefore be far from a real surface's, and so may the line-up where the crystals hardly bond.", "The joined cell has rearranged, moving an atom of O in Ba₃SiO₅ by 2.4 Å, and another search could end elsewhere.", "The crystals have begun to react or mix, and the values include that. These atoms have lost at least half of their shortest bonds to their own crystal, and are bonded to the other: 1 O of HfZrO₄ (from Hf to Ba) and 1 O of Ba₃SiO₅ (from Ba to Hf)."]}, "run_times": ["structure search with the learned potential PET-MAD and D3 (168 atoms): 698 s on 16 vCPUs (AMD EPYC).", "r²SCAN+rVV10 potentials and edges of a bulk crystal in our DFT code, 2 runs (12 to 18 atoms): 9 s each on 16 vCPUs (AMD EPYC).", "HSE06 band edges of a bulk crystal in our DFT code, 2 runs (12 to 18 atoms): 15 to 22 s each on 16 vCPUs (Intel Xeon).", "r²SCAN+rVV10 relaxation of a slab in our DFT code, 5 runs (72 to 168 atoms): 39 to 359 s each on 16 vCPUs (AMD EPYC, Intel Xeon).", "r²SCAN+rVV10 single point of a slab in our DFT code, 5 runs (72 to 168 atoms): 67 to 375 s each on 16 vCPUs (AMD EPYC, Intel Xeon)."]}